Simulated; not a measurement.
{"formula": "Ba4YZn5", "space_group": "P4/mmm", "property": "Bader charges", "method": {"name": "r²SCAN, with Bader's analysis of the density", "program": "our DFT code", "known_error": "In our tests on over 100 crystals, our DFT code's and VASP's mean charges of an element differed by 0.01 e in the median, and by about 0.3 e at most, in perchlorates, where our DFT code's match a calculation with all the electrons."}, "notes": ["Sites are numbered by element in the order of the structure's list, and are given only where an element's atoms differ by 0.05 e or more.", "A Bader charge is not an oxidation state: in a salt it's usually smaller, and in an alloy it also counts how the atoms share the space.", "Our own script averages the atoms' charges, and gives any maximum of the density on a bond between two like atoms of a non-metal or metalloid to those atoms.", "Electrons between the atoms, as in an electride, count as an atom's unless the density has a maximum there."], "caution": "The crystal's structure or ground state is in some doubt; see the notes after the results.", "values": {"mean_charges_e": {"Ba": 1.03, "Y": 1.46, "Zn": -1.11}, "charges_of_unlike_sites_e": {"Zn1": -1.02, "Zn2": -1.24, "Zn3": -1.04}, "mean_basin_volumes_Å3": {"Ba": 30.6, "Y": 19.3, "Zn": 33.7}}, "structure": {"cell": {"a": 3.938, "c": 20.022}, "sites": [["Ba", "2g", 0, 0, 0.1853], ["Ba", "2g", 0, 0, 0.3954], ["Y", "1a", 0, 0, 0], ["Zn", "1d", 0.5, 0.5, 0.5], ["Zn", "2h", 0.5, 0.5, 0.0696], ["Zn", "2h", 0.5, 0.5, 0.2922]], "relaxed_in": "r²SCAN", "starting_structure": "a guess, made by putting other elements into a known structure and scaling its cell"}, "ground_state": {"method": "r²SCAN", "program": "our DFT code", "energy_above_hull_meV_per_atom": 84, "magnetic_order": "none"}, "notes_on_the_results": {"notes": ["The remaining notes are on the crystal's structure and ground state.", "The crystal's relaxation moved far from the starting structure."]}, "run_times": {"this_property": ["Our DFT code, r²SCAN single point with Bader charges (10 atoms, 324 k-points): 25 s on 4 vCPUs (AMD EPYC)."]}}